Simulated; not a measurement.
{"property": "how strain changes a point defect's energies", "host": "β-Si3N4", "formula": "Si3N4", "defect": "Mg on a site of Si paired with Ti on a site of Si", "symbol": "Mg_Si–Ti_Si", "method": "Plane-wave PAW DFT, in a supercell of 168 sites with one k-point away from Γ, Gaussian smearing of 0.01 eV and no symmetry, at 0 K and without vibrations, dispersion or spin–orbit coupling. Each charge starts from its own lowest site, structure and spin, which a search of many sites, rebonded shapes and random moves had found in r²SCAN and HSE06, without strain and with an older build. HSE06 relaxed the atoms to 0.005 eV/Å without strain, and to 0.01 at each strain of the series. DD-r²SCAN and r²SCAN each moved the atoms again, without strain. Each method has its own lattice and elastic constants, and its cutoff's middle is 510 eV in HSE06, 570 eV in DD-r²SCAN and 570 eV in r²SCAN. DD-r²SCAN is a dielectric-dependent global hybrid on r²SCAN, whose 24.8% of exact exchange is the inverse of r²SCAN's optical permittivity. Each relaxed cell was searched for lower electronic states, with an open shell's net spin held. A strained one starts from the unstrained structure and magnetic order, so another form may come lower under strain. Dipoles come from the stress less the perfect supercell's, averaged over the defect's own symmetry. Charged formation energies have Kumagai and Oba's correction, with r²SCAN's static permittivity and its slope in the strain. Their dipoles take the band edge's own slope, in place of the program's estimated offset.", "known_error": "Against measurements, and as a share of their mean size, HSE06 missed the volumes of 12 dopants in Si, Ge, GaAs and diamond by 20% on average, the pressure shifts of 16 levels in Si, Ge, GaAs and InP by 19%, and the traceless dipoles of 6 defects in Si and diamond by 26%, with every clear sign right. Most of those levels' shifts are largely the band's own. No other host was checked, and so no oxide or nitride.", "definitions": "Strain and stress are positive in tension. The conventional cell's a lies along x and its b in the plane of x and y, and tensors are listed as xx, yy, zz, yz, xz and xy. The elastic dipole is minus the formation energy's slope in the strain, with the atoms' chemical potentials fixed. The relaxation volume is that energy's slope in the pressure, where 1 Å³ is 6.24 meV/GPa. It's the crystal's change of volume at a fixed number of sites. An atom's listed neighbours are only its nearest, and may leave out bonds that are over about a tenth longer. A charged defect's values depend on where its electrons go, and have the Fermi level tied to the valence band's top unless they name the conduction band. Where a strain splits either edge, dipoles and slopes take its mean, while the series takes the highest valence state and the lowest conduction one. Under biaxial strain the crystal is a film on the named plane with a free face, and under uniaxial stress a bar along the named direction with free sides, both by linear elasticity. Slopes are for the printed orientation under each equivalent plane or direction. The series takes at each sign the one that lowers the energy most, as if the defect could turn. Each charge is oriented and turned by itself, so the difference of two charges' printed slopes needn't be a level's. The values hold only for the printed form and its copies under the host's symmetry. Any form on an unlike site or along an unlike bond wasn't strained, though it can lie close in energy and have slopes of the other sign.", "notes": ["By the search it can also take the charge -3 and +1, at which it wasn't strained.", "All the methods share a supercell and k-point that needn't have the host's symmetry. Where an unpaired electron has nearly equal orbitals to choose from, that can pick one or turn the dipole."], "host_crystal": {"space_group": "P6_3/m", "a_b_c_Å": {"HSE06": [7.598, 7.598, 2.903], "DD-r²SCAN": [7.566, 7.566, 2.892], "r²SCAN": [7.605, 7.605, 2.906]}, "volume_per_atom_Å3": {"HSE06": 10.36, "DD-r²SCAN": 10.24, "r²SCAN": 10.4}, "bulk_modulus_GPa": {"HSE06": 257, "DD-r²SCAN": 269, "r²SCAN": 254}, "elastic_constants_in_HSE06_GPa": {"C11": 439, "C12": 199, "C13": 116, "C33": 571, "C44": 109, "C66": 120}, "band_gap_eV": {"HSE06": 5.78, "DD-r²SCAN": 7.01, "r²SCAN": 4.99}, "gap_under_pressure_meV_per_GPa": {"HSE06": 13.8, "DD-r²SCAN": 14.1, "r²SCAN": 14.4}, "dipole_to_add_per_unit_charge_for_the_conduction_band_in_HSE06_eV": [-4.3, -4.3, 21.1, 0.0, 0.0, 0.0]}, "states": [{"charge": 0, "net_spin_μB": 0, "structure_in_HSE06": {"point_group_within_0.1_Å": "1", "in_words": "One Ti has 1 N at 1.72 Å, 2 N at 1.88 to 1.89 Å and 1 N at 2.09 Å, and lies on a site of Si, which in the perfect crystal has 4 neighbours at a mean 1.73 Å. One Mg has 3 N at 1.92 to 1.95 Å and 1 N at 2.11 Å, and lies on a site of Si, which in the perfect crystal has 4 neighbours at a mean 1.73 Å. The host's other largest moves are N by 0.72 Å and N by 0.72 Å.", "nearest_atoms_Å": ["Mg -0.01 -0.01 1.46", "Ti 0.01 0.01 -1.46", "N -1.00 0.48 -0.14", "N -0.93 0.42 -3.04", "N 0.23 -1.87 -1.44", "N -0.90 0.50 3.08", "N 0.26 -1.92 1.45", "N 1.85 0.72 -0.78", "N 1.86 0.72 0.78"]}, "Bader_charges_and_volumes_in_HSE06": "Ti +2.09 e and 8.2 Å³; Mg +1.70 e and 4.8 Å³; the perfect host's N -2.39 e and 15.7 Å³; the perfect host's Si +3.19 e and 3.2 Å³", "elastic_dipole_eV": {"HSE06": [33.5, 19.7, 9.4, -0.6, 1.4, -0.4], "DD-r²SCAN": [34.9, 20.4, 9.7, -0.6, 1.5, -0.5], "r²SCAN": [34.2, 20.2, 9.7, -0.5, 1.5, -0.4]}, "relaxation_volume_Å3": {"HSE06": 13.3, "DD-r²SCAN": 13.2, "r²SCAN": 13.7}, "slopes_of_the_formation_energy": {"meV_per_%_of_biaxial_strain": {"(0 0 1)": {"HSE06": -493, "DD-r²SCAN": -514, "r²SCAN": -505}}, "meV_per_%_of_strain_under_uniaxial_stress": {"[1 0 0]": {"HSE06": -241, "DD-r²SCAN": -251, "r²SCAN": -246}, "[1 1 0]": {"HSE06": -89, "DD-r²SCAN": -91, "r²SCAN": -91}, "[0 1 0]": {"HSE06": -97, "DD-r²SCAN": -102, "r²SCAN": -101}}}}, {"charge": -1, "net_spin_μB": 1, "structure_in_HSE06": {"point_group_within_0.04_Å": "1", "in_words": "One Ti has 4 N at 1.77 to 1.91 Å, and lies on a site of Si, which in the perfect crystal has 4 neighbours at a mean 1.73 Å. One Mg has 4 N at 1.92 to 2.02 Å, and lies on a site of Si, which in the perfect crystal has 4 neighbours at a mean 1.73 Å. The largest moments, in μB, are 0.63 on N.", "nearest_atoms_Å": ["Mg 0.11 -1.34 0.75", "Ti -0.12 1.34 -0.75", "N 0.15 -0.40 -0.95", "N 1.67 1.96 -0.71", "N -0.97 1.78 -2.37", "N -0.97 1.72 0.92", "N -1.36 -2.58 0.73", "N 0.18 -0.37 2.41", "N 1.67 -2.62 0.73"]}, "Bader_charges_and_volumes_in_HSE06": "Ti +2.12 e and 7.8 Å³; Mg +1.70 e and 4.7 Å³", "elastic_dipole_eV": {"HSE06": [24.2, 24.7, 32.0, 1.0, -0.2, -1.7], "DD-r²SCAN": [24.9, 25.6, 33.6, 1.0, -0.2, -1.7], "r²SCAN": [24.3, 24.6, 31.7, 1.0, -0.2, -1.8]}, "relaxation_volume_Å3": {"HSE06": 16.7, "DD-r²SCAN": 16.6, "r²SCAN": 16.9}, "relaxation_volume_with_the_Fermi_level_at_the_conduction_band_Å3": {"HSE06": 14.5, "DD-r²SCAN": 14.3, "r²SCAN": 14.5}, "slopes_of_the_formation_energy": {"meV_per_%_of_biaxial_strain": {"(0 0 1)": {"HSE06": -359, "DD-r²SCAN": -371, "r²SCAN": -363}}, "meV_per_%_of_strain_under_uniaxial_stress": {"[1 0 0]": {"HSE06": -99, "DD-r²SCAN": -102, "r²SCAN": -103}, "[1 1 0]": {"HSE06": -84, "DD-r²SCAN": -88, "r²SCAN": -84}, "[0 1 0]": {"HSE06": -127, "DD-r²SCAN": -130, "r²SCAN": -128}}}}, {"charge": -2, "net_spin_μB": 0, "structure_in_HSE06": {"point_group_within_0.1_Å": "1", "in_words": "One Ti has 4 N at 1.76 to 1.91 Å, and lies on a site of Si, which in the perfect crystal has 4 neighbours at a mean 1.73 Å. One Mg has 4 N at 1.94 to 1.96 Å, and lies on a site of Si, which in the perfect crystal has 4 neighbours at a mean 1.73 Å.", "nearest_atoms_Å": ["Mg 0.15 -1.35 0.75", "Ti -0.15 1.35 -0.75", "N 0.11 -0.38 -0.95", "N 1.63 1.99 -0.71", "N -1.01 1.81 -2.38", "N -1.00 1.75 0.92", "N 0.14 -0.35 2.41", "N 1.64 -2.59 0.72", "N -1.41 -2.52 0.73"]}, "Bader_charges_and_volumes_in_HSE06": "Ti +2.12 e and 7.9 Å³; Mg +1.70 e and 4.7 Å³", "elastic_dipole_eV": {"HSE06": [23.4, 22.4, 36.2, 1.1, -0.2, -2.0], "DD-r²SCAN": [24.2, 23.3, 37.5, 1.1, -0.2, -2.0], "r²SCAN": [23.5, 22.5, 36.2, 1.1, -0.2, -2.0]}, "relaxation_volume_Å3": {"HSE06": 16.9, "DD-r²SCAN": 16.7, "r²SCAN": 17.1}, "relaxation_volume_with_the_Fermi_level_at_the_conduction_band_Å3": {"HSE06": 12.4, "DD-r²SCAN": 12.2, "r²SCAN": 12.5}, "slopes_of_the_formation_energy": {"meV_per_%_of_biaxial_strain": {"(0 0 1)": {"HSE06": -311, "DD-r²SCAN": -324, "r²SCAN": -316}}, "meV_per_%_of_strain_under_uniaxial_stress": {"[1 0 0]": {"HSE06": -96, "DD-r²SCAN": -100, "r²SCAN": -99}, "[1 1 0]": {"HSE06": -62, "DD-r²SCAN": -65, "r²SCAN": -63}, "[0 1 0]": {"HSE06": -111, "DD-r²SCAN": -115, "r²SCAN": -112}}}}], "levels": [{"transition": "(0/-1)", "notes": ["These charges' lowest forms are different centres, on unlike sites, along unlike axes or with their parts exchanged. So this level and its shifts hold only if the defect can move from one to the other."], "above_the_valence_band_eV": {"HSE06": 1.09, "DD-r²SCAN": 1.36, "r²SCAN": 0.19}, "growth_of_its_distance_from_the_valence_band_meV_per_GPa": {"HSE06": 21, "DD-r²SCAN": 21, "r²SCAN": 19}, "growth_of_its_distance_from_the_conduction_band_meV_per_GPa": {"HSE06": -8, "DD-r²SCAN": -7, "r²SCAN": -5}}, {"transition": "(-1/-2)", "above_the_valence_band_eV": {"HSE06": 1.32, "DD-r²SCAN": 1.92, "r²SCAN": 0.83}, "growth_of_its_distance_from_the_valence_band_meV_per_GPa": {"HSE06": 1, "DD-r²SCAN": 1, "r²SCAN": 1}, "growth_of_its_distance_from_the_conduction_band_meV_per_GPa": {"HSE06": 13, "DD-r²SCAN": 14, "r²SCAN": 13}}], "agreement_of_the_methods": "Each of the defect's volumes and slopes has 3 methods. Of the 20 that aren't close to zero, they agree on every sign, and their range is a median 4% of the largest size. They agree on the order of the charges' volumes.", "series_in_HSE06": {"hydrostatic_pressure": {"volume_change_%": [-1.5, 0.0, 1.5], "pressure_GPa": [3.96, 0.0, -3.74], "band_gap_eV": [5.837, 5.784, 5.731], "charge_0": {"change_in_formation_energy_meV": [316, 0, -323], "mean_distance_from_Ti_to_its_3_nearest_N_Å": [1.826, 1.833, 1.839], "mean_distance_from_Mg_to_its_4_nearest_N_Å": [1.966, 1.979, 1.992]}, "charge_-1": {"change_in_formation_energy_meV": [403, 0, -402], "mean_distance_from_Ti_to_its_4_nearest_N_Å": [1.857, 1.864, 1.872], "mean_distance_from_Mg_to_its_4_nearest_N_Å": [1.939, 1.951, 1.963]}, "charge_-2": {"change_in_formation_energy_meV": [408, 0, -407], "mean_distance_from_Ti_to_its_4_nearest_N_Å": [1.858, 1.865, 1.873], "mean_distance_from_Mg_to_its_4_nearest_N_Å": [1.935, 1.948, 1.96]}, "(0/-1)_between_different_centres_above_the_valence_band_eV": [1.18, 1.093, 1.013], "(-1/-2)_above_the_valence_band_eV": [1.329, 1.324, 1.32]}, "biaxial_strain_on_(0 0 1)": {"strain_%": [-2.0, -1.0, 0.0, 1.0, 2.0], "stress_GPa": [-12.24, -6.02, 0.0, 5.8, 11.34], "volume_change_per_unit_strain": 1.59, "band_gap_eV": [5.433, 5.61, 5.784, 5.918, 5.763], "rise_of_the_valence_top_beyond_its_mean_slope_meV": [2, 1, 0, 1, 4], "charge_0": {"change_in_formation_energy_meV": [885, 469, 0, -515, -1070], "mean_distance_from_Ti_to_its_3_nearest_N_Å": [1.821, 1.827, 1.833, 1.839, 1.846], "mean_distance_from_Mg_to_its_4_nearest_N_Å": [1.955, 1.967, 1.979, 1.992, 2.006]}, "charge_-1": {"change_in_formation_energy_meV": [646, 342, 0, -375, -781], "mean_distance_from_Ti_to_its_4_nearest_N_Å": [1.852, 1.858, 1.864, 1.871, 1.878], "mean_distance_from_Mg_to_its_4_nearest_N_Å": [1.932, 1.941, 1.951, 1.962, 1.973]}, "charge_-2": {"change_in_formation_energy_meV": [568, 300, 0, -327, -680], "mean_distance_from_Ti_to_its_4_nearest_N_Å": [1.853, 1.859, 1.865, 1.872, 1.879], "mean_distance_from_Mg_to_its_4_nearest_N_Å": [1.927, 1.937, 1.948, 1.959, 1.971]}, "(0/-1)_between_different_centres_above_the_valence_band_eV": [0.854, 0.965, 1.093, 1.233, 1.381], "(-1/-2)_above_the_valence_band_eV": [1.247, 1.282, 1.324, 1.373, 1.425]}, "uniaxial_stress_along_[1 0 0]_unless_another_is_named": {"strain_%": [-1.0, 0.0, 1.0], "stress_GPa": [-3.38, 0.0, 3.43], "volume_change_per_unit_strain": 0.46, "band_gap_eV": [5.732, 5.784, 5.831], "charge_0": {"direction": ["[1 1 0]", null, "[1 0 0]"], "change_in_formation_energy_meV": [77, 0, -248], "mean_distance_from_Ti_to_its_3_nearest_N_Å": [1.832, 1.833, 1.835], "mean_distance_from_Mg_to_its_4_nearest_N_Å": [1.978, 1.979, 1.985]}, "charge_-1": {"direction": ["[1 1 0]", null, "[0 1 0]"], "change_in_formation_energy_meV": [75, 0, -136], "mean_distance_from_Ti_to_its_4_nearest_N_Å": [1.864, 1.864, 1.866], "mean_distance_from_Mg_to_its_4_nearest_N_Å": [1.948, 1.951, 1.955]}, "charge_-2": {"direction": ["[1 1 0]", null, "[0 1 0]"], "change_in_formation_energy_meV": [52, 0, -122], "mean_distance_from_Ti_to_its_4_nearest_N_Å": [1.865, 1.865, 1.867], "mean_distance_from_Mg_to_its_4_nearest_N_Å": [1.945, 1.948, 1.952]}, "(0/-1)_between_different_centres_above_the_valence_band_eV": [1.091, 1.093, 1.204], "(-1/-2)_above_the_valence_band_eV": [1.302, 1.324, 1.339]}}, "run_times": ["HSE06 relaxation and search for lower states of the perfect supercell, in the DFT code (168 atoms): 25 s on one H200.", "HSE06 relaxation and search for lower states, in the DFT code, 3 runs (168 atoms): 27 to 37 s each on one H100.", "HSE06 relaxations and searches for lower states under strain of the perfect supercell, in the DFT code, 4 runs (168 atoms): 36 to 72 s each on one H200.", "HSE06 relaxations and searches for lower states under strain of the perfect supercell, in the DFT code (168 atoms): 38 s on one H100.", "HSE06 relaxations and searches for lower states under strain, in the DFT code, 3 runs (168 atoms): 155 to 210 s each on one H100.", "DD-r²SCAN relaxation and search for lower states of the perfect supercell, in the DFT code (168 atoms): 33 s on one H100.", "DD-r²SCAN relaxation and search for lower states, in the DFT code, 3 runs (168 atoms): 35 to 39 s each on one H100.", "r²SCAN relaxation and search for lower states of the perfect supercell, in the DFT code (168 atoms): 95 s on 8 vCPUs (AMD EPYC).", "r²SCAN relaxation and search for lower states, in the DFT code, 3 runs (168 atoms): 160 to 214 s each on 8 vCPUs (AMD EPYC 9755)."]}